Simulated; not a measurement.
{"material": "C2/c SrSiO₃(10-1) on I4₁/amd YVO₄(100)", "family": "junctions of semiconductors and insulators", "design": {"substrate": "YVO4", "film": "SrSiO3", "fit": 1}, "method": "One abrupt interface between two stoichiometric slabs in vacuum, at 0 K, with the film strained to the substrate. Indices are on the axes of each space group's standard setting. Each crystal was relaxed beforehand in r²SCAN+rVV10 in VASP. The learned potential PET-MAD ranked its faces and endings, and with D3 chose the arrangement, and but for magnetic metals and some other magnets set the film's thinning and inner displacements and each slab's far face, which DFT holds as they are. r²SCAN+rVV10 in our DFT code (PAW, 480 eV, dipole correction) relaxed up to 6 Å on each side of the interface, and the same atoms of each slab alone, for up to three pairs of endings. The values are those of the pair with the highest work of separation less the cost of its two cuts, which is the potential's less what the bare slabs gain in DFT. Band edges are those of the unstrained bulk crystals in HSE06, plus any spin–orbit shift from r²SCAN in VASP, lined up by the atoms' potentials in each slab's middle, and followed to the interface along any field there.", "check_against_measurements": {"summary": "The valence offsets were compared with published measurements on 103 pairs, whatever face was measured, and the conduction offsets on 40, many of them derived from measured gaps. They were 0.91 and 0.93 eV off (root mean square). Half of the valence offsets were within 0.38 eV, but 19 missed by over 1 eV, and the worst by 3.9 eV. Sorted afterwards, those with a face that is said to be made neutral by a partly filled plane, or with a warning of a field, did no better than predicting no change, and those with a gap of over 6 eV were about 1.2 eV off. The work and the dipole are unchecked. About a fifth of the library was added after this comparison: most of its magnets, ordered alloys and semimetals, every crystal of over 24 atoms, and those with Pr, Nd or a noble gas.", "properties": {"valence offset": {"bar": "missed, with a mean error in a change of 0.92 eV, against a bar of 0.35 and 1.76 for predicting no change", "least_change_taken_as_resolved": "0.95 eV"}, "conduction offset": {"bar": "missed, with a mean error in a change of 0.70 eV, against a bar of 0.35 and 1.42 for predicting no change", "least_change_taken_as_resolved": "0.95 eV"}}}, "known_limit": "Our DFT code often warns that a k-mesh, which is shifted off Γ, lacks the crystal's symmetry. For 107 bulk crystals with that warning, the HSE06 gaps were within 0.1 eV of VASP's. Its effect on the slabs is untested.", "warnings": ["Only those faces of SrSiO₃ that have small cells were tried, so it may have one of lower energy.", "Nothing tests how far the two crystals would react in time, or whether this interface could be grown. Other faces, endings or oxygen contents can give very different values."], "substrate": {"formula": "YVO4", "space_group": "I4_1/amd", "lattice_lengths_A": [7.104, 7.104, 6.284], "face": "(100)", "cells_in_the_ending": 1, "outer_planes_before_relaxing": "O₂, Y₂V₂O₄ at 1.3 Å, O₂ at 2.6 Å", "on_the_relaxed_bare_face": "each element's outermost atom lies at a depth of 0.0 Å for O, 1.2 Å for V and 1.3 Å for Y", "hse06_gap_eV": 4.45, "r2scan_rvv10_gap_without_spin_orbit_coupling_eV": 3.3, "spin_orbit_coupling_included": true, "bare_ionisation_energy_eV": 8.65, "bare_electron_affinity_eV": 4.2}, "film": {"formula": "SrSiO3", "space_group": "C2/c", "lattice_lengths_A": [12.29, 7.119, 10.878], "face": "(10-1)", "cells_in_the_ending": 1, "outer_planes_before_relaxing": "O₂, Sr₂ at 1.0 Å, Si₂O₂ at 1.5 Å, O₄ at 1.7 Å", "on_the_relaxed_bare_face": "each element's outermost atom lies at a depth of 0.0 Å for O, 1.0 Å for Sr and 1.3 Å for Si", "note": "The lattice lengths are the unstrained crystal's, and the bare levels the strained film's.", "hse06_gap_eV": 6.46, "r2scan_rvv10_gap_without_spin_orbit_coupling_eV": 5.24, "spin_orbit_coupling_included": true, "bare_ionisation_energy_eV": 8.01, "bare_electron_affinity_eV": 1.55}, "fit": "1 cell of SrSiO₃(10-1) on 2 of YVO₄(100), with [010] along [010], in 89.3 Å² and 264 atoms; the film is strained by −0.2% and −4.0% in the plane and +1.5% along its normal", "values": {"valence_offset_eV": 0.25, "conduction_offset_eV": 2.25, "work_of_separation_J_per_m2": 1.08, "shortest_distance_across_A": 2.23, "interface_dipole_eV": -0.39, "alignment": "staggered (type II), with the lower conduction edge in YVO₄ and the higher valence edge in SrSiO₃"}, "standard_errors": {}, "definitions": {"valence_offset_eV": "The film's valence edge less the substrate's.", "conduction_offset_eV": "The film's conduction edge less the substrate's.", "work_of_separation_J_per_m2": "The energy to part the interface into two relaxed slabs, with the film still strained.", "shortest_distance_across_A": "The shortest distance between an atom of the substrate and one of the film.", "interface_dipole_eV": "How far joining raises the film's levels against the substrate's, from where a common vacuum level puts them."}, "search": ["the learned potential PET-MAD, with D3's dispersion, relaxed 32 placings, and has a work of separation of 1.12 J/m² for this one", "YVO₄ ends, before relaxing and in one cell of its face, in O₂, Y₂V₂O₄ at 1.3 Å, O₂ at 2.6 Å", "SrSiO₃ ends, before relaxing and in one cell of its face, in O₂, Sr₂ at 1.0 Å, Si₂O₂ at 1.5 Å, O₄ at 1.7 Å"], "other_endings": [], "bonding": "shortest distance across 2.23 Å (O–Y, the film's atom first); contacts within 1.17 times their covalent radii and 0.7 Å of both atoms' shortest: O–Y 2.2 per nm² at 2.23–2.24 Å, Sr–O 4.5 per nm² at 2.53–2.65 Å", "structure": {"cell_A": [[0.0, 7.104, 0.0], [-12.567, 0.0, 0.0], [0.0, 0.0, 53.76]], "symbols": "O O Y Y V V O O O O O O O O Y Y V V O O O O O O O O Y Y V V O O O O O O O O Y Y V V O O O O O O O O Y Y V V O O O O O O O O Y Y V V O O O O O O O O Y Y V V O O O O O O O O Y Y V V O O O O O O O O Y Y V V O O O O O O O O Y Y V V O O O O O O O O Y Y V V O O O O O O O O Y Y V V O O O O O O O O Sr Sr Si Si O O O O O O Sr Sr Si Si O O O O O O O O Si Si Sr Sr O O O O Sr Sr Si Si O O O O O O Sr Sr Si Si O O O O O O O O Si Si Sr Sr O O O O Sr Sr Si Si O O O O O O Sr Sr Si Si O O O O O O O O Si Si Sr Sr O O O O Sr Sr Si Si O O O O O O Sr Sr Si Si O O O O O O O O Si Si Sr Sr O O", "substrate_atoms": 144, "positions_from_the_learned_potential_A": [[-1.16, 3.55, 6.54], [-0.4, 0.0, 6.54], [-4.75, 7.1, 7.87], [-3.1, 3.55, 7.87], [-6.29, 3.55, 7.73], [-1.56, 7.1, 7.73], [-5.15, 2.25, 7.67], [-2.7, 1.3, 7.68], [-5.15, 4.85, 7.67], [-2.7, 5.8, 7.67], [-0.5, 7.1, 9.11], [-1.07, 3.55, 9.1], [-4.25, 7.1, 10.04], [-3.61, 3.55, 10.04], [-1.56, 3.55, 11.33], [-6.3, 7.1, 11.33], [-3.14, 7.1, 11.35], [-4.71, 3.55, 11.35], [-2.06, 5.8, 11.36], [-5.8, 4.86, 11.36], [-2.06, 1.31, 11.36], [-5.8, 2.24, 11.36], [-3.62, 3.55, 12.66], [-4.24, 0.0, 12.66], [-1.09, 3.55, 13.58], [-0.48, 0.0, 13.58], [-4.71, 0.0, 14.9], [-3.14, 3.55, 14.9], [-6.28, 3.55, 14.9], [-1.57, 0.0, 14.9], [-5.19, 2.24, 14.9], [-2.67, 1.31, 14.9], [-5.19, 4.87, 14.9], [-2.67, 5.79, 14.9], [-0.48, 0.0, 16.21], [-1.09, 3.55, 16.21], [-4.24, 0.0, 17.14], [-3.62, 3.55, 17.14], [-1.57, 3.55, 18.45], [-6.28, 0.0, 18.45], [-3.14, 0.0, 18.45], [-4.71, 3.55, 18.45], [-2.05, 5.79, 18.45], [-5.81, 4.87, 18.45], [-2.05, 1.31, 18.45], [-5.81, 2.24, 18.45], [-3.62, 3.55, 19.76], [-4.24, 0.0, 19.76], [-1.09, 3.55, 20.69], [-0.48, 0.0, 20.69], [-4.7, 7.1, 21.98], [-3.15, 3.56, 22.0], [-6.29, 3.55, 22.01], [-1.56, 0.0, 22.0], [-5.19, 2.24, 22.03], [-2.66, 1.31, 22.01], [-5.2, 4.86, 21.98], [-2.65, 5.8, 21.97], [-0.48, 7.1, 23.32], [-1.09, 3.6, 23.31], [-4.25, 6.96, 24.2], [-3.58, 3.7, 24.25], [-1.6, 3.61, 25.48], [-6.28, 7.06, 25.42], [-3.19, 0.03, 25.53], [-4.69, 3.56, 25.54], [-2.06, 5.85, 25.72], [-5.84, 4.84, 25.63], [-2.15, 1.37, 25.36], [-5.71, 2.21, 25.41], [-3.62, 3.47, 26.87], [-4.35, 0.14, 26.76], [-7.45, 3.55, 6.54], [-6.69, 0.0, 6.54], [-11.03, 7.1, 7.87], [-9.39, 3.55, 7.87], [-0.01, 3.55, 7.73], [-7.84, 7.1, 7.73], [-11.43, 2.25, 7.67], [-8.99, 1.3, 7.68], [-11.43, 4.85, 7.67], [-8.98, 5.8, 7.67], [-6.78, 7.1, 9.11], [-7.35, 3.55, 9.1], [-10.53, 7.1, 10.04], [-9.89, 3.55, 10.04], [-7.84, 3.55, 11.33], [-0.01, 7.1, 11.33], [-9.43, 7.1, 11.35], [-10.99, 3.55, 11.35], [-8.34, 5.8, 11.36], [-12.08, 4.86, 11.36], [-8.34, 1.31, 11.36], [-12.08, 2.24, 11.36], [-9.9, 3.55, 12.66], [-10.52, 0.0, 12.66], [-7.38, 3.55, 13.58], [-6.76, 0.0, 13.58], [-11.0, 0.0, 14.9], [-9.43, 3.55, 14.9], [0.0, 3.55, 14.9], [-7.85, 0.0, 14.9], [-11.47, 2.24, 14.9], [-8.95, 1.31, 14.9], [-11.47, 4.87, 14.9], [-8.95, 5.79, 14.9], [-6.76, 0.0, 16.21], [-7.38, 3.55, 16.21], [-10.52, 0.0, 17.14], [-9.9, 3.55, 17.14], [-7.85, 3.55, 18.45], [0.0, 0.0, 18.45], [-9.43, 0.0, 18.45], [-11.0, 3.55, 18.45], [-8.33, 5.79, 18.45], [-12.09, 4.87, 18.45], [-8.33, 1.31, 18.45], [-12.09, 2.24, 18.45], [-9.9, 3.55, 19.76], [-10.52, 0.0, 19.76], [-7.38, 3.55, 20.69], [-6.76, 0.0, 20.69], [-11.0, 0.0, 22.03], [-9.42, 3.55, 22.0], [-0.0, 3.56, 21.99], [-7.87, 7.1, 21.98], [-11.48, 2.25, 22.02], [-8.95, 1.31, 22.01], [-11.48, 4.87, 21.97], [-8.96, 5.8, 21.98], [-6.76, 7.07, 23.28], [-7.38, 3.57, 23.32], [-10.52, 7.06, 24.31], [-9.92, 3.64, 24.23], [-7.85, 3.51, 25.61], [-0.04, 0.07, 25.61], [-9.43, 7.09, 25.62], [-11.01, 3.64, 25.55], [-8.31, 5.78, 25.71], [-12.15, 4.93, 25.67], [-8.28, 1.26, 25.52], [-12.13, 2.34, 25.59], [-9.94, 3.53, 26.83], [-10.48, 0.11, 26.94], [-7.85, 6.39, 47.22], [-1.57, 4.5, 47.22], [-3.46, 5.59, 46.23], [-9.74, 5.29, 46.24], [-7.07, 6.91, 45.97], [-0.79, 3.98, 45.97], [-0.85, 2.33, 45.73], [-7.13, 1.46, 45.73], [-9.12, 3.21, 45.46], [-2.84, 0.57, 45.46], [-5.55, 6.55, 45.61], [-11.84, 4.34, 45.61], [-11.13, 2.02, 44.58], [-4.85, 1.77, 44.58], [-1.68, 1.33, 44.71], [-7.96, 2.45, 44.71], [-1.62, 4.61, 44.62], [-7.91, 6.27, 44.63], [-4.1, 4.29, 44.01], [-10.38, 6.59, 44.02], [-0.59, 0.6, 43.81], [-6.88, 3.18, 43.81], [-8.77, 1.46, 43.62], [-2.48, 2.32, 43.62], [-2.63, 3.97, 43.48], [-8.91, 6.91, 43.48], [-6.09, 5.35, 43.12], [-12.38, 5.54, 43.12], [-11.55, 3.02, 42.46], [-5.27, 0.75, 42.46], [-2.04, 4.36, 42.06], [-8.32, 6.53, 42.06], [-7.4, 1.94, 41.44], [-1.11, 1.84, 41.44], [-10.85, 3.37, 41.08], [-4.57, 0.42, 41.08], [-4.68, 5.87, 40.89], [-10.98, 5.02, 40.9], [-0.29, 6.76, 40.76], [-6.57, 4.11, 40.75], [-9.36, 3.03, 40.67], [-3.09, 0.8, 40.66], [-2.35, 5.45, 39.85], [-8.64, 5.44, 39.85], [-5.49, 4.85, 39.85], [-11.78, 6.04, 39.85], [-5.51, 1.06, 39.86], [-11.77, 2.73, 39.84], [-7.91, 0.75, 39.03], [-1.61, 2.98, 39.04], [-4.41, 4.13, 38.94], [-10.7, 6.77, 38.96], [-0.02, 5.02, 38.81], [-6.3, 5.87, 38.8], [-6.42, 0.41, 38.62], [-0.14, 3.37, 38.62], [-9.87, 1.84, 38.26], [-3.6, 1.95, 38.26], [-2.72, 6.55, 37.64], [-8.99, 4.3, 37.66], [-5.73, 0.78, 37.24], [-12.02, 3.03, 37.23], [-11.15, 5.49, 36.62], [-4.85, 5.39, 36.62], [-2.02, 6.92, 36.26], [-8.31, 3.97, 36.26], [-8.43, 2.32, 36.07], [-2.15, 1.47, 36.08], [-4.03, 3.21, 35.94], [-10.31, 0.56, 35.93], [-0.54, 6.59, 35.85], [-6.84, 4.35, 35.84], [-6.1, 1.89, 35.03], [-12.38, 1.89, 35.03], [-9.24, 1.3, 35.03], [-2.95, 2.49, 35.03], [-9.25, 4.61, 35.04], [-2.94, 6.28, 35.02], [-11.65, 4.3, 34.21], [-5.36, 6.54, 34.22], [-8.16, 0.58, 34.12], [-1.87, 3.22, 34.14], [-3.76, 1.47, 33.99], [-10.04, 2.31, 33.98], [-10.17, 3.96, 33.8], [-3.88, 6.92, 33.8], [-1.05, 5.39, 33.41], [-7.34, 5.5, 33.41], [-6.39, 2.98, 32.8], [-0.12, 0.79, 32.81], [-9.46, 4.34, 32.43], [-3.18, 6.58, 32.42], [-2.31, 1.97, 31.77], [-8.59, 1.82, 31.79], [-5.74, 3.38, 31.4], [-12.04, 0.4, 31.41], [-12.21, 5.86, 31.25], [-5.92, 5.03, 31.25], [-7.85, 6.73, 31.12], [-1.55, 4.15, 31.12], [-4.26, 3.08, 30.93], [-10.55, 0.71, 30.95], [-9.89, 5.35, 30.26], [-3.6, 5.57, 30.25], [-0.46, 4.83, 30.19], [-6.74, 6.05, 30.2], [-0.42, 1.04, 30.21], [-6.67, 2.73, 30.19], [-2.82, 0.8, 29.42], [-9.12, 3.01, 29.59], [-11.91, 4.04, 29.42], [-5.62, 6.87, 29.46], [-7.56, 5.04, 29.17], [-1.29, 5.84, 29.16], [-1.34, 0.38, 28.99], [-7.68, 3.4, 29.04], [-4.8, 1.82, 28.57], [-11.05, 1.99, 28.59], [-0.64, 0.81, 27.65], [-7.12, 2.91, 27.65]], "relaxed_positions_A": [[-1.16, 3.55, 6.54], [-0.4, 0.0, 6.54], [-4.75, 7.1, 7.87], [-3.1, 3.55, 7.87], [-6.29, 3.55, 7.73], [-1.56, 7.1, 7.73], [-5.15, 2.25, 7.67], [-2.7, 1.3, 7.68], [-5.15, 4.85, 7.67], [-2.7, 5.8, 7.67], [-0.5, 7.1, 9.11], [-1.07, 3.55, 9.1], [-4.25, 7.1, 10.04], [-3.61, 3.55, 10.04], [-1.56, 3.55, 11.33], [-6.3, 7.1, 11.33], [-3.14, 7.1, 11.35], [-4.71, 3.55, 11.35], [-2.06, 5.8, 11.36], [-5.8, 4.86, 11.36], [-2.06, 1.31, 11.36], [-5.8, 2.24, 11.36], [-3.62, 3.55, 12.66], [-4.24, 0.0, 12.66], [-1.09, 3.55, 13.58], [-0.48, 0.0, 13.58], [-4.71, 0.0, 14.9], [-3.14, 3.55, 14.9], [-6.28, 3.55, 14.9], [-1.57, 0.0, 14.9], [-5.19, 2.24, 14.9], [-2.67, 1.31, 14.9], [-5.19, 4.87, 14.9], [-2.67, 5.79, 14.9], [-0.48, 0.0, 16.21], [-1.09, 3.55, 16.21], [-4.24, 0.0, 17.14], [-3.62, 3.55, 17.14], [-1.57, 3.55, 18.45], [-6.28, 0.0, 18.45], [-3.14, 0.0, 18.45], [-4.71, 3.55, 18.45], [-2.05, 5.79, 18.45], [-5.81, 4.87, 18.45], [-2.05, 1.31, 18.45], [-5.81, 2.24, 18.45], [-3.62, 3.55, 19.76], [-4.24, 0.0, 19.76], [-1.09, 3.55, 20.69], [-0.48, 0.0, 20.69], [-4.7, 7.1, 21.98], [-3.15, 3.56, 22.0], [-6.29, 3.55, 22.01], [-1.56, 0.0, 22.0], [-5.19, 2.24, 22.02], [-2.66, 1.32, 22.01], [-5.2, 4.86, 21.98], [-2.65, 5.8, 21.97], [-0.48, 7.09, 23.32], [-1.09, 3.6, 23.31], [-4.25, 6.95, 24.19], [-3.59, 3.71, 24.24], [-1.6, 3.6, 25.48], [-6.28, 7.06, 25.43], [-3.19, 0.03, 25.52], [-4.69, 3.56, 25.54], [-2.06, 5.84, 25.72], [-5.83, 4.84, 25.64], [-2.15, 1.37, 25.33], [-5.72, 2.2, 25.38], [-3.62, 3.45, 26.86], [-4.35, 0.15, 26.75], [-7.45, 3.55, 6.54], [-6.69, 0.0, 6.54], [-11.03, 7.1, 7.87], [-9.39, 3.55, 7.87], [-0.01, 3.55, 7.73], [-7.84, 7.1, 7.73], [-11.43, 2.25, 7.67], [-8.99, 1.3, 7.68], [-11.43, 4.85, 7.67], [-8.98, 5.8, 7.67], [-6.78, 7.1, 9.11], [-7.35, 3.55, 9.1], [-10.53, 7.1, 10.04], [-9.89, 3.55, 10.04], [-7.84, 3.55, 11.33], [-0.01, 7.1, 11.33], [-9.43, 7.1, 11.35], [-10.99, 3.55, 11.35], [-8.34, 5.8, 11.36], [-12.08, 4.86, 11.36], [-8.34, 1.31, 11.36], [-12.08, 2.24, 11.36], [-9.9, 3.55, 12.66], [-10.52, 0.0, 12.66], [-7.38, 3.55, 13.58], [-6.76, 0.0, 13.58], [-11.0, 0.0, 14.9], [-9.43, 3.55, 14.9], [0.0, 3.55, 14.9], [-7.85, 0.0, 14.9], [-11.47, 2.24, 14.9], [-8.95, 1.31, 14.9], [-11.47, 4.87, 14.9], [-8.95, 5.79, 14.9], [-6.76, 0.0, 16.21], [-7.38, 3.55, 16.21], [-10.52, 0.0, 17.14], [-9.9, 3.55, 17.14], [-7.85, 3.55, 18.45], [0.0, 0.0, 18.45], [-9.43, 0.0, 18.45], [-11.0, 3.55, 18.45], [-8.33, 5.79, 18.45], [-12.09, 4.87, 18.45], [-8.33, 1.31, 18.45], [-12.09, 2.24, 18.45], [-9.9, 3.55, 19.76], [-10.52, 0.0, 19.76], [-7.38, 3.55, 20.69], [-6.76, 0.0, 20.69], [-11.0, 0.0, 22.04], [-9.42, 3.55, 22.01], [0.0, 3.56, 21.99], [-7.86, 7.1, 21.98], [-11.48, 2.24, 22.01], [-8.95, 1.31, 22.01], [-11.48, 4.87, 21.97], [-8.96, 5.8, 21.98], [-6.76, 7.06, 23.29], [-7.38, 3.57, 23.32], [-10.52, 7.06, 24.3], [-9.92, 3.64, 24.22], [-7.85, 3.5, 25.61], [-0.04, 0.07, 25.62], [-9.43, 7.09, 25.62], [-11.01, 3.63, 25.54], [-8.32, 5.77, 25.71], [-12.15, 4.93, 25.67], [-8.28, 1.26, 25.51], [-12.13, 2.33, 25.56], [-9.94, 3.51, 26.83], [-10.47, 0.11, 26.94], [-7.86, 6.39, 47.2], [-1.58, 4.5, 47.2], [-3.47, 5.59, 46.22], [-9.75, 5.29, 46.22], [-7.07, 6.91, 45.95], [-0.79, 3.98, 45.95], [-0.85, 2.33, 45.71], [-7.13, 1.46, 45.71], [-9.12, 3.21, 45.44], [-2.84, 0.57, 45.45], [-5.56, 6.55, 45.59], [-11.84, 4.34, 45.6], [-11.14, 2.02, 44.56], [-4.85, 1.77, 44.56], [-1.68, 1.33, 44.7], [-7.96, 2.45, 44.69], [-1.62, 4.61, 44.61], [-7.91, 6.27, 44.61], [-4.1, 4.29, 44.0], [-10.39, 6.59, 44.0], [-0.59, 0.6, 43.8], [-6.88, 3.18, 43.79], [-8.77, 1.46, 43.6], [-2.49, 2.32, 43.6], [-2.63, 3.97, 43.47], [-8.92, 6.91, 43.47], [-6.09, 5.35, 43.1], [-12.38, 5.54, 43.1], [-11.55, 3.02, 42.44], [-5.27, 0.75, 42.44], [-2.04, 4.36, 42.04], [-8.32, 6.53, 42.04], [-7.41, 1.94, 41.43], [-1.11, 1.84, 41.42], [-10.85, 3.37, 41.06], [-4.57, 0.42, 41.06], [-4.69, 5.87, 40.88], [-10.98, 5.02, 40.89], [-0.29, 6.76, 40.74], [-6.57, 4.11, 40.73], [-9.36, 3.03, 40.65], [-3.1, 0.8, 40.65], [-2.36, 5.45, 39.83], [-8.64, 5.44, 39.83], [-5.5, 4.85, 39.83], [-11.78, 6.04, 39.84], [-5.51, 1.06, 39.84], [-11.77, 2.73, 39.83], [-7.91, 0.75, 39.01], [-1.62, 2.98, 39.02], [-4.42, 4.13, 38.93], [-10.7, 6.77, 38.94], [-0.02, 5.02, 38.79], [-6.3, 5.87, 38.79], [-6.43, 0.41, 38.61], [-0.14, 3.37, 38.61], [-9.88, 1.84, 38.24], [-3.6, 1.95, 38.25], [-2.72, 6.55, 37.62], [-9.0, 4.3, 37.64], [-5.73, 0.78, 37.22], [-12.02, 3.03, 37.21], [-11.15, 5.49, 36.61], [-4.85, 5.39, 36.6], [-2.03, 6.92, 36.24], [-8.31, 3.97, 36.24], [-8.43, 2.32, 36.06], [-2.16, 1.47, 36.07], [-4.04, 3.21, 35.92], [-10.32, 0.56, 35.91], [-0.54, 6.59, 35.83], [-6.84, 4.35, 35.83], [-6.1, 1.89, 35.01], [-12.38, 1.89, 35.01], [-9.24, 1.3, 35.01], [-2.96, 2.49, 35.02], [-9.25, 4.61, 35.02], [-2.95, 6.28, 35.01], [-11.66, 4.3, 34.19], [-5.36, 6.54, 34.2], [-8.16, 0.58, 34.11], [-1.88, 3.22, 34.12], [-3.76, 1.47, 33.97], [-10.04, 2.31, 33.97], [-10.17, 3.96, 33.79], [-3.88, 6.92, 33.79], [-1.05, 5.4, 33.41], [-7.34, 5.49, 33.42], [-6.4, 2.99, 32.79], [-0.12, 0.79, 32.8], [-9.46, 4.33, 32.41], [-3.18, 6.58, 32.4], [-2.3, 1.97, 31.78], [-8.59, 1.81, 31.8], [-5.74, 3.39, 31.4], [-12.03, 0.4, 31.4], [-12.21, 5.86, 31.24], [-5.92, 5.03, 31.24], [-7.85, 6.73, 31.1], [-1.56, 4.15, 31.1], [-4.25, 3.09, 30.93], [-10.55, 0.71, 30.93], [-9.88, 5.35, 30.26], [-3.59, 5.56, 30.25], [-0.45, 4.84, 30.18], [-6.74, 6.05, 30.19], [-0.41, 1.05, 30.2], [-6.66, 2.74, 30.19], [-2.82, 0.8, 29.42], [-9.12, 3.01, 29.58], [-11.9, 4.04, 29.41], [-5.62, 6.86, 29.43], [-7.55, 5.04, 29.16], [-1.27, 5.84, 29.15], [-1.34, 0.39, 28.99], [-7.67, 3.39, 29.04], [-4.79, 1.83, 28.6], [-11.04, 1.98, 28.62], [-0.65, 0.83, 27.63], [-7.11, 2.9, 27.64]], "largest_force_eV_per_A": 0.051}, "notes_on_the_results": {"warnings": ["In the slab of SrSiO₃, the elements' potentials have shifted from the bulk's by amounts that differ by 0.30 eV, and their mean places its edges."]}, "run_times": ["structure search with the learned potential PET-MAD and D3 (264 atoms): 832 s on 16 vCPUs (AMD EPYC).", "r²SCAN+rVV10 potentials and edges of a bulk crystal in our DFT code, 2 runs (12 to 30 atoms): 9 to 16 s each on 16 vCPUs (AMD EPYC).", "HSE06 band edges of a bulk crystal in our DFT code (12 atoms): 21 s on 16 vCPUs (Intel Xeon).", "HSE06 band edges of a bulk crystal in our DFT code (30 atoms): 9 s on 60 vCPUs (AMD EPYC).", "r²SCAN+rVV10 relaxation of a slab in our DFT code, 3 runs (120 to 264 atoms): 92 to 853 s each on 16 vCPUs (Intel Xeon).", "r²SCAN+rVV10 single point of a slab in our DFT code, 3 runs (120 to 264 atoms): 115 to 503 s each on 16 vCPUs (Intel Xeon)."]}